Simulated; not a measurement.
{"formula": "Sr3Au5", "space_group": "Cmcm", "property": "orbital make-up of the electronic states", "method": {"name": "r²SCAN, with Löwdin's projections of the states", "program": "our DFT code", "known_error": "In our tests on 61 crystals, our DFT code and VASP agreed within 0.05 eV on a centre and 1 point on a share nine times in ten, but another choice of orbitals often changes a share by 10 to 60% of itself, and typically moves a centre by 0.1 eV, or by 0.3 for an early metal's d and 0.7 for a metal's p."}, "notes": ["Our DFT code projects the states on free atoms' orbitals, made orthogonal by Löwdin's method, and our own script averages over energy, so counts and shares are approximate.", "A shell's centre is the mean energy of the middle 80% of its filled states, over all its element's atoms, and its marks are the means around their 10% and 90% points. Its count includes its share of the bonds, so a formally empty shell has one too.", "Energies are from the Fermi level, and states are counted down to −12 eV. A shell may have gaps between its marks, so its centre is a mean and needn't be a level. Weight in a distant band can pull a mark far out, and the centre too.", "Densities of states are of both spins, and are converged to about 5%, except beside narrow peaks and in dips. Those at the Fermi level are averaged over about 0.1 eV, so beside a steep edge they take in its tail.", "The empty d shell of Sr is projected on for the shares, and not for the counts.", "The d shell of Sr is wide enough to take in part of the neighbours' states, so its weight at the Fermi level can be too high.", "These states are calculated without spin–orbit coupling, which would split Au 5d."], "caution": "Some of these results are doubtful; see the notes after them.", "structure": {"cell": {"a": 4.613, "b": 11.314, "c": 16.134}, "sites": [["Sr", "4c", 0, 0.1297, 0.25], ["Sr", "8f", 0, 0.4011, 0.0974], ["Au", "4c", 0, 0.8485, 0.25], ["Au", "8f", 0, 0.1057, 0.0433], ["Au", "8f", 0, 0.301, 0.6118]], "relaxed_in": "r²SCAN", "starting_structure": "a guess, made by putting other elements into another crystal's structure, and relaxing or resizing it with learned potentials"}, "values": {"filled_shells": {"Au 5d": {"electrons_per_atom": 9.8, "centre_eV": -4.51, "lower_mark_eV": -5.7, "upper_mark_eV": -3.2}}, "states_at_the_fermi_level_per_eV_per_atom": 0.33, "mean_states_per_eV_per_atom_in_ranges_from_the_fermi_level": {"−1.5 to 0 eV": 0.25, "−0.3 to 0 eV": 0.31, "0 to 0.3 eV": 0.38, "0 to 1.5 eV": 0.56}, "shares_at_the_fermi_level_percent": {"Sr 4d": 43, "Au 5d": 8, "the rest": 49}, "states_at_the_fermi_level_per_eV_per_atom_of_its_element": {"Sr 4d": 0.38, "Au 5d": 0.044}}, "ground_state": {"method": "r²SCAN", "program": "our DFT code", "energy_above_hull_meV_per_atom": 3, "magnetic_order": "none"}, "notes_on_the_results": {"notes": ["Within 1.5 eV of the Fermi level the density of states, per eV and atom and averaged over about 0.1 eV, is highest (0.68) at +1.10 eV. Within 1.5 eV of the Fermi level it is lowest (0.16) at −0.90 eV.", "The rest of the states lies in shells that aren't named, such as most elements' outer s, or in no orbital, as between the atoms. At the Fermi level it is so large that the named shells are a poor description. Most metals' empty p shells aren't projected on, so their neighbours' counts and shares take in part of that weight."]}, "run_times": {"this_property": ["Our DFT code, r²SCAN single point with density of states, 2 runs (16 atoms, 192 k-points, 900-point k-mesh for the density of states): 2.8 min each on 16 vCPUs (Intel Xeon).", "Of these, the runs added for the analysis of the shells (methods run: r²SCAN) used 45 vCPU-minutes.", "Of these, the runs added for the analysis of the Fermi level (methods run: r²SCAN) used 45 vCPU-minutes.", "A calculation may also rest on runs that weren't added for it."]}}